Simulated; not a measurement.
{"series": "The cleavage of LiNbO3-type crystals on (0 0 0 1)", "what_changes": "the crystal", "about": "These values are gathered from the members' own records, and the series may have further members that aren't given here. A pair of members is compared in the methods that have both. The methods disagree on it if two put it in opposite orders, each by more than any stated margin, and it's otherwise too close to tell if one is within that margin. Signs are counted likewise. A percentage is null where the mean size is within the margin. Agreement between methods doesn't show that they're right.", "quantities": [{"quantity": "the lowest relaxed work of separation, in J/m²", "methods_and_checks": ["The work of separation is the energy to part the crystal at a cut, per unit area, and so is the sum of the two new faces' energies. The rigid one moves the two sides apart with no atom relaxed, and the traction is its slope with the opening. r²SCAN relaxed a member in VASP 6.6.1 (a patched build), and any other functional is a single point on its structures, strained to its own lattice but for HSE06 and r²SCAN+rVV10. On the cases calculated so far, the main method missed its check against published measurements, most of them taken from abstracts or at second hand: Griffith's toughness was off by 31% (0.18 MPa√m) at the median of 37 measured planes of brittle crystals, and too low in 25, and the order was right in 92% of the pairs whose measurements differ by over 30%. The plane of lowest toughness was one that is seen to cleave most readily in 36 of 47 crystals."], "members": [{"member": "LiNbO3", "note": "From either of two starts, a single point for PBEsol's value kept under half the moments of the state that it repeats, so it may be another magnetic state's. From either of two starts, a single point for r²SCAN+rVV10's value kept under half the moments of the state that it repeats, so it may be another magnetic state's. The narrow slab's relaxation reaches its held middle, whose bonds changed by up to 3.1% and whose forces reach 3.2 eV/Å. So a thicker slab may give a lower work. The narrow slab relaxed without the dipole correction, though its faces' levels differ by 1.6 eV. With it its ions would move a little, and those levels with them. The cut's two faces differ, and charge or a field can pass between them through so thin a slab. The work may then depend on its thickness. The rigid cut has no gap, as is usual for a polar cut, whose work may be much lower with a stepped cut in a larger cell than was searched. The wider slab's relaxation reaches its held middle, whose bonds changed by up to 3.0% and whose forces reach 2.0 eV/Å. So a thicker slab may give a lower work. ", "r2SCAN": 2.14, "PBEsol": 1.957, "r2SCAN+rVV10": 2.54, "HSE06": 1.767}, {"member": "LiTaO3", "note": "The narrow slab's relaxation reaches its held middle, whose bonds changed by up to 3.3% and whose forces reach 4.0 eV/Å. So a thicker slab may give a lower work. The cut's two faces differ, and charge or a field can pass between them through so thin a slab. The work may then depend on its thickness. The rigid cut has no gap, as is usual for a polar cut, whose work may be much lower with a stepped cut in a larger cell than was searched. The wider slab's relaxation reaches its held middle, whose bonds changed by up to 2.6% and whose forces reach 1.8 eV/Å. So a thicker slab may give a lower work.", "r2SCAN": 2.54, "PBEsol": 2.35, "r2SCAN+rVV10": 2.97, "HSE06": 2.18}], "agreement": {"margin": 0.03, "all methods": {"on_each_member's_sign": {"agree": 2, "disagree": 0}, "on_each_pair's_order": {"agree": 1, "disagree": 0}}, "PBEsol against r2SCAN": {"on_each_member's_sign": {"agree": 2, "disagree": 0}, "on_each_pair's_order": {"agree": 1, "disagree": 0}, "mean_difference": -0.186, "mean_absolute_difference_as_percent_of_the_mean_size": 8.0, "mean_absolute_difference_in_changes_between_members_as_percent_of_their_mean_size": 1.7}, "r2SCAN+rVV10 against r2SCAN": {"on_each_member's_sign": {"agree": 2, "disagree": 0}, "on_each_pair's_order": {"agree": 1, "disagree": 0}, "mean_difference": 0.415, "mean_absolute_difference_as_percent_of_the_mean_size": 17.7, "mean_absolute_difference_in_changes_between_members_as_percent_of_their_mean_size": 7.5}, "HSE06 against r2SCAN": {"on_each_member's_sign": {"agree": 2, "disagree": 0}, "on_each_pair's_order": {"agree": 1, "disagree": 0}, "mean_difference": -0.367, "mean_absolute_difference_as_percent_of_the_mean_size": 15.7, "mean_absolute_difference_in_changes_between_members_as_percent_of_their_mean_size": 3.3}}}, {"quantity": "the rigid work of separation, in J/m²", "methods_and_checks": ["The work of separation is the energy to part the crystal at a cut, per unit area, and so is the sum of the two new faces' energies. The rigid one moves the two sides apart with no atom relaxed, and the traction is its slope with the opening. r²SCAN relaxed a member in VASP 6.6.1 (a patched build), and any other functional is a single point on its structures, strained to its own lattice but for HSE06 and r²SCAN+rVV10. On the cases calculated so far, the main method missed its check against published measurements, most of them taken from abstracts or at second hand: Griffith's toughness was off by 31% (0.18 MPa√m) at the median of 37 measured planes of brittle crystals, and too low in 25, and the order was right in 92% of the pairs whose measurements differ by over 30%. The plane of lowest toughness was one that is seen to cleave most readily in 36 of 47 crystals."], "members": [{"member": "LiNbO3", "note": "From either of two starts, a single point for PBEsol's value kept under half the moments of the state that it repeats, so it may be another magnetic state's. From either of two starts, a single point for r²SCAN+rVV10's value kept under half the moments of the state that it repeats, so it may be another magnetic state's. The narrow slab's relaxation reaches its held middle, whose bonds changed by up to 3.1% and whose forces reach 3.2 eV/Å. So a thicker slab may give a lower work. The narrow slab relaxed without the dipole correction, though its faces' levels differ by 1.6 eV. With it its ions would move a little, and those levels with them. The cut's two faces differ, and charge or a field can pass between them through so thin a slab. The work may then depend on its thickness. The rigid cut has no gap, as is usual for a polar cut, whose work may be much lower with a stepped cut in a larger cell than was searched. The wider slab's relaxation reaches its held middle, whose bonds changed by up to 3.0% and whose forces reach 2.0 eV/Å. So a thicker slab may give a lower work. ", "r2SCAN": 6.58, "PBEsol": 6.2, "r2SCAN+rVV10": 6.97}, {"member": "LiTaO3", "note": "The narrow slab's relaxation reaches its held middle, whose bonds changed by up to 3.3% and whose forces reach 4.0 eV/Å. So a thicker slab may give a lower work. The cut's two faces differ, and charge or a field can pass between them through so thin a slab. The work may then depend on its thickness. The rigid cut has no gap, as is usual for a polar cut, whose work may be much lower with a stepped cut in a larger cell than was searched. The wider slab's relaxation reaches its held middle, whose bonds changed by up to 2.6% and whose forces reach 1.8 eV/Å. So a thicker slab may give a lower work.", "r2SCAN": 6.99, "PBEsol": 6.59, "r2SCAN+rVV10": 7.39}], "agreement": {"margin": 0.03, "all methods": {"on_each_member's_sign": {"agree": 2, "disagree": 0}, "on_each_pair's_order": {"agree": 1, "disagree": 0}}, "PBEsol against r2SCAN": {"on_each_member's_sign": {"agree": 2, "disagree": 0}, "on_each_pair's_order": {"agree": 1, "disagree": 0}, "mean_difference": -0.39, "mean_absolute_difference_as_percent_of_the_mean_size": 5.7, "mean_absolute_difference_in_changes_between_members_as_percent_of_their_mean_size": 4.9}, "r2SCAN+rVV10 against r2SCAN": {"on_each_member's_sign": {"agree": 2, "disagree": 0}, "on_each_pair's_order": {"agree": 1, "disagree": 0}, "mean_difference": 0.395, "mean_absolute_difference_as_percent_of_the_mean_size": 5.8, "mean_absolute_difference_in_changes_between_members_as_percent_of_their_mean_size": 2.4}}}, {"quantity": "the peak of the rigid traction, in GPa", "methods_and_checks": ["The work of separation is the energy to part the crystal at a cut, per unit area, and so is the sum of the two new faces' energies. The rigid one moves the two sides apart with no atom relaxed, and the traction is its slope with the opening. r²SCAN relaxed a member in VASP 6.6.1 (a patched build), and any other functional is a single point on its structures, strained to its own lattice but for HSE06 and r²SCAN+rVV10. On the cases calculated so far, the main method missed its check against published measurements, most of them taken from abstracts or at second hand: Griffith's toughness was off by 31% (0.18 MPa√m) at the median of 37 measured planes of brittle crystals, and too low in 25, and the order was right in 92% of the pairs whose measurements differ by over 30%. The plane of lowest toughness was one that is seen to cleave most readily in 36 of 47 crystals."], "members": [{"member": "LiNbO3", "note": "From either of two starts, a single point for PBEsol's value kept under half the moments of the state that it repeats, so it may be another magnetic state's. From either of two starts, a single point for r²SCAN+rVV10's value kept under half the moments of the state that it repeats, so it may be another magnetic state's. The narrow slab's relaxation reaches its held middle, whose bonds changed by up to 3.1% and whose forces reach 3.2 eV/Å. So a thicker slab may give a lower work. The narrow slab relaxed without the dipole correction, though its faces' levels differ by 1.6 eV. With it its ions would move a little, and those levels with them. The cut's two faces differ, and charge or a field can pass between them through so thin a slab. The work may then depend on its thickness. The rigid cut has no gap, as is usual for a polar cut, whose work may be much lower with a stepped cut in a larger cell than was searched. The wider slab's relaxation reaches its held middle, whose bonds changed by up to 3.0% and whose forces reach 2.0 eV/Å. So a thicker slab may give a lower work. ", "r2SCAN": 42.9, "PBEsol": 41.2, "r2SCAN+rVV10": 44.1}, {"member": "LiTaO3", "note": "The narrow slab's relaxation reaches its held middle, whose bonds changed by up to 3.3% and whose forces reach 4.0 eV/Å. So a thicker slab may give a lower work. The cut's two faces differ, and charge or a field can pass between them through so thin a slab. The work may then depend on its thickness. The rigid cut has no gap, as is usual for a polar cut, whose work may be much lower with a stepped cut in a larger cell than was searched. The wider slab's relaxation reaches its held middle, whose bonds changed by up to 2.6% and whose forces reach 1.8 eV/Å. So a thicker slab may give a lower work.", "r2SCAN": 42.6, "PBEsol": 40.5, "r2SCAN+rVV10": 43.9}], "agreement": {"margin": 0.3, "all methods": {"on_each_member's_sign": {"agree": 2, "disagree": 0}, "on_each_pair's_order": {"agree": 0, "disagree": 0, "too_close_to_tell": 1}}, "PBEsol against r2SCAN": {"on_each_member's_sign": {"agree": 2, "disagree": 0}, "on_each_pair's_order": {"agree": 0, "disagree": 0, "too_close_to_tell": 1}, "mean_difference": -1.9, "mean_absolute_difference_as_percent_of_the_mean_size": 4.4, "mean_absolute_difference_in_changes_between_members_as_percent_of_their_mean_size": null}, "r2SCAN+rVV10 against r2SCAN": {"on_each_member's_sign": {"agree": 2, "disagree": 0}, "on_each_pair's_order": {"agree": 0, "disagree": 0, "too_close_to_tell": 1}, "mean_difference": 1.25, "mean_absolute_difference_as_percent_of_the_mean_size": 2.9, "mean_absolute_difference_in_changes_between_members_as_percent_of_their_mean_size": null}}}, {"quantity": "Griffith's toughness at its least, in MPa√m", "methods_and_checks": ["The work of separation is the energy to part the crystal at a cut, per unit area, and so is the sum of the two new faces' energies. The rigid one moves the two sides apart with no atom relaxed, and the traction is its slope with the opening. r²SCAN relaxed a member in VASP 6.6.1 (a patched build), and any other functional is a single point on its structures, strained to its own lattice but for HSE06 and r²SCAN+rVV10. On the cases calculated so far, the main method missed its check against published measurements, most of them taken from abstracts or at second hand: Griffith's toughness was off by 31% (0.18 MPa√m) at the median of 37 measured planes of brittle crystals, and too low in 25, and the order was right in 92% of the pairs whose measurements differ by over 30%. The plane of lowest toughness was one that is seen to cleave most readily in 36 of 47 crystals."], "members": [{"member": "LiNbO3", "note": "From either of two starts, a single point for PBEsol's value kept under half the moments of the state that it repeats, so it may be another magnetic state's. From either of two starts, a single point for r²SCAN+rVV10's value kept under half the moments of the state that it repeats, so it may be another magnetic state's. The narrow slab's relaxation reaches its held middle, whose bonds changed by up to 3.1% and whose forces reach 3.2 eV/Å. So a thicker slab may give a lower work. The narrow slab relaxed without the dipole correction, though its faces' levels differ by 1.6 eV. With it its ions would move a little, and those levels with them. The cut's two faces differ, and charge or a field can pass between them through so thin a slab. The work may then depend on its thickness. The rigid cut has no gap, as is usual for a polar cut, whose work may be much lower with a stepped cut in a larger cell than was searched. The wider slab's relaxation reaches its held middle, whose bonds changed by up to 3.0% and whose forces reach 2.0 eV/Å. So a thicker slab may give a lower work. ", "r2SCAN": 0.64}, {"member": "LiTaO3", "note": "The narrow slab's relaxation reaches its held middle, whose bonds changed by up to 3.3% and whose forces reach 4.0 eV/Å. So a thicker slab may give a lower work. The cut's two faces differ, and charge or a field can pass between them through so thin a slab. The work may then depend on its thickness. The rigid cut has no gap, as is usual for a polar cut, whose work may be much lower with a stepped cut in a larger cell than was searched. The wider slab's relaxation reaches its held middle, whose bonds changed by up to 2.6% and whose forces reach 1.8 eV/Å. So a thicker slab may give a lower work.", "r2SCAN": 0.81}]}]}